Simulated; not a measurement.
{"material": "Pn-3m Cu₂O(111) on P-3m1 Mg₃Nb₆O₁₁(0001)", "family": "junctions of semiconductors and insulators", "design": {"substrate": "Mg3Nb6O11", "film": "Cu2O", "fit": 1}, "method": "One abrupt interface between two stoichiometric slabs in vacuum, at 0 K, with the film strained to the substrate. Indices are on the axes of each space group's standard setting. Each crystal was relaxed beforehand in r²SCAN+rVV10 in VASP. The learned potential PET-MAD ranked its faces and endings, and with D3 chose the arrangement, and but for magnetic metals and some other magnets set the film's thinning and inner displacements and each slab's far face, which DFT holds as they are. r²SCAN+rVV10 in our DFT code (PAW, 480 eV, dipole correction) relaxed up to 6 Å on each side of the interface, and the same atoms of each slab alone, for up to three pairs of endings. The values are those of the pair with the highest work of separation less the cost of its two cuts, which is the potential's less what the bare slabs gain in DFT. Band edges are those of the unstrained bulk crystals in HSE06, plus any spin–orbit shift from r²SCAN in VASP, lined up by the atoms' potentials in each slab's middle, and followed to the interface along any field there.", "check_against_measurements": {"summary": "The valence offsets were compared with published measurements on 103 pairs, whatever face was measured, and the conduction offsets on 40, many of them derived from measured gaps. They were 0.91 and 0.93 eV off (root mean square). Half of the valence offsets were within 0.38 eV, but 19 missed by over 1 eV, and the worst by 3.9 eV. Sorted afterwards, those with a face that is said to be made neutral by a partly filled plane, or with a warning of a field, did no better than predicting no change, and those with a gap of over 6 eV were about 1.2 eV off. The work and the dipole are unchecked. About a fifth of the library was added after this comparison: most of its magnets, ordered alloys and semimetals, every crystal of over 24 atoms, and those with Pr, Nd or a noble gas.", "properties": {"valence offset": {"bar": "missed, with a mean error in a change of 0.92 eV, against a bar of 0.35 and 1.76 for predicting no change", "least_change_taken_as_resolved": "0.95 eV"}, "conduction offset": {"bar": "missed, with a mean error in a change of 0.70 eV, against a bar of 0.35 and 1.42 for predicting no change", "least_change_taken_as_resolved": "0.95 eV"}}}, "warnings": ["Nothing tests how far the two crystals would react in time, or whether this interface could be grown. Other faces, endings or oxygen contents can give very different values."], "caution": "Some of these results are doubtful; see the notes after them.", "substrate": {"formula": "Mg3Nb6O11", "space_group": "P-3m1", "lattice_lengths_A": [6.031, 6.031, 7.445], "face": "(0001)", "cells_in_the_ending": 2, "outer_planes_before_relaxing": "Mg, Mg₂ at 0.6 Å, O₈ at 1.3 Å, Nb₆ at 2.6 Å", "on_the_relaxed_bare_face": "each element's outermost atom lies at a depth of 0.0 Å for Mg, 1.2 Å for O and 2.5 Å for Nb", "hse06_gap_eV": 1.18, "r2scan_rvv10_gap_without_spin_orbit_coupling_eV": 0.48, "spin_orbit_coupling_included": true, "bare_ionisation_energy_eV": 3.72, "bare_electron_affinity_eV": 2.53}, "film": {"formula": "Cu2O", "space_group": "Pn-3m", "lattice_lengths_A": [4.24, 4.24, 4.24], "face": "(111)", "cells_in_the_ending": 1, "outer_planes_before_relaxing": "O, Cu₄ at 0.6 Å, O at 1.2 Å, O at 2.4 Å", "on_the_relaxed_bare_face": "each element's outermost atom lies at a depth of 0.0 Å for O and 0.6 Å for Cu", "note": "The lattice lengths are the unstrained crystal's, and the bare levels the strained film's.", "hse06_gap_eV": 1.95, "r2scan_rvv10_gap_without_spin_orbit_coupling_eV": 0.79, "spin_orbit_coupling_included": true, "bare_ionisation_energy_eV": 5.65, "bare_electron_affinity_eV": 3.7}, "fit": "2 cells of Cu₂O(111) on 2 of Mg₃Nb₆O₁₁(0001), with [10-1] along [2-1-10], in 63.0 Å² and 228 atoms; the film is strained by +0.6% and +0.6% in the plane and −1.1% along its normal", "values": {"valence_offset_eV": -0.82, "conduction_offset_eV": -0.05, "work_of_separation_J_per_m2": 1.63, "shortest_distance_across_A": 1.9, "interface_dipole_eV": 1.11, "alignment": "between types I and II, as the two conduction edges are nearly level"}, "standard_errors": {}, "definitions": {"valence_offset_eV": "The film's valence edge less the substrate's.", "conduction_offset_eV": "The film's conduction edge less the substrate's.", "work_of_separation_J_per_m2": "The energy to part the interface into two relaxed slabs, with the film still strained.", "shortest_distance_across_A": "The shortest distance between an atom of the substrate and one of the film.", "interface_dipole_eV": "How far joining raises the film's levels against the substrate's, from where a common vacuum level puts them."}, "search": ["the learned potential PET-MAD, with D3's dispersion, relaxed 32 placings, and has a work of separation of 1.77 J/m² for this one", "Mg₃Nb₆O₁₁(0001) is made neutral by a partly filled outer plane, and ends, before relaxing and in 2 cells of its face, in Mg, Mg₂ at 0.6 Å, O₈ at 1.3 Å, Nb₆ at 2.6 Å", "Cu₂O ends, before relaxing and in one cell of its face, in O, Cu₄ at 0.6 Å, O at 1.2 Å, O at 2.4 Å"], "other_endings": [], "bonding": "shortest distance across 1.90 Å (Cu–O, the film's atom first); contacts within 1.17 times their covalent radii and 0.7 Å of both atoms' shortest: Cu–O 1.6 per nm² at 1.90 Å, O–Mg 4.8 per nm² at 1.91–1.94 Å", "structure": {"cell_A": [[-3.016, 5.223, 0.0], [-9.047, -5.223, 0.0], [0.0, 0.0, 57.6]], "symbols": "Mg Mg Mg O O O O O O O O Nb Nb Nb Nb Nb Nb O O O O O O Nb Nb Nb Nb Nb Nb O O O O O O O O Mg Mg Mg Mg Mg Mg O O O O O O O O Nb Nb Nb Nb Nb Nb O O O O O O Nb Nb Nb Nb Nb Nb O O O O O O O O Mg Mg Mg Mg Mg Mg O O O O O O O O Nb Nb Nb Nb Nb Nb O O O O O O Nb Nb Nb Nb Nb Nb O O O O O O O O Mg Mg Mg O Cu Cu Cu Cu O O Cu Cu Cu Cu O O Cu Cu Cu Cu O O Cu Cu Cu Cu O O Cu Cu Cu Cu O O Cu Cu Cu Cu O O Cu Cu Cu Cu O O Cu Cu Cu Cu O O Cu Cu Cu Cu O O Cu Cu Cu Cu O O Cu Cu Cu Cu O O Cu Cu Cu Cu O O Cu Cu Cu Cu O O Cu Cu Cu Cu O O Cu Cu Cu Cu O O Cu Cu Cu Cu O O Cu Cu Cu Cu O O Cu Cu Cu Cu O", "substrate_atoms": 120, "positions_from_the_learned_potential_A": [[-12.02, 0.02, 7.0], [-2.99, -1.72, 7.97], [-9.07, -1.75, 7.88], [-6.02, 1.68, 8.37], [-4.37, 4.44, 8.22], [-4.57, -0.83, 8.37], [-9.04, -3.62, 8.26], [-7.51, -0.85, 8.39], [-10.67, -0.8, 8.26], [-2.99, 1.76, 8.57], [-6.05, -3.49, 8.56], [-3.01, 3.61, 9.62], [-4.63, 0.81, 9.55], [-1.4, 0.81, 9.62], [-6.03, -1.61, 9.55], [-7.64, -4.41, 9.63], [-7.42, 0.81, 9.54], [-10.53, -2.6, 10.73], [-4.54, 2.63, 10.73], [-3.01, -0.02, 10.73], [-4.52, -2.61, 10.74], [-7.56, -2.61, 10.74], [-9.05, -0.01, 10.74], [-6.03, 1.6, 11.88], [-4.41, 4.42, 11.89], [-4.64, -0.81, 11.88], [-9.04, -3.61, 11.89], [-7.42, -0.8, 11.88], [-10.67, -0.8, 11.89], [-6.03, 3.48, 13.07], [-9.05, -1.74, 13.07], [-3.02, 3.59, 13.18], [-4.62, 0.82, 13.18], [-1.41, 0.82, 13.18], [-6.03, -1.63, 13.18], [-10.65, 0.82, 13.18], [-7.44, 0.82, 13.18], [-3.02, 1.74, 13.9], [-6.03, -3.48, 13.9], [0.0, 0.0, 14.46], [-6.03, 0.0, 14.46], [-6.03, 3.48, 15.03], [-9.05, -1.74, 15.03], [-6.03, 1.63, 15.75], [-4.43, 4.41, 15.75], [-4.62, -0.82, 15.75], [-9.05, -3.59, 15.75], [-7.44, -0.82, 15.75], [-10.65, -0.82, 15.75], [-3.02, 1.74, 15.86], [-6.03, -3.48, 15.86], [-3.02, 3.61, 17.05], [-4.63, 0.81, 17.05], [-1.4, 0.81, 17.05], [-6.03, -1.61, 17.05], [-10.66, 0.81, 17.05], [-7.43, 0.81, 17.05], [-1.51, 2.61, 18.19], [-4.52, 2.61, 18.19], [-3.02, -0.0, 18.19], [-4.52, -2.61, 18.19], [-7.54, -2.61, 18.19], [-9.05, -0.0, 18.19], [-6.03, 1.61, 19.33], [-1.4, -0.81, 19.33], [-4.63, -0.81, 19.33], [-9.05, -3.61, 19.33], [-7.43, -0.81, 19.33], [-10.66, -0.81, 19.33], [-6.03, 3.48, 20.52], [-9.05, -1.74, 20.52], [-3.02, 3.59, 20.62], [-4.62, 0.82, 20.62], [-1.41, 0.82, 20.62], [-6.03, -1.63, 20.62], [-10.65, 0.82, 20.62], [-7.44, 0.82, 20.62], [-3.02, 1.74, 21.34], [-6.03, -3.48, 21.34], [0.0, 0.0, 21.91], [-6.03, 0.0, 21.91], [-6.03, 3.48, 22.48], [-9.05, -1.74, 22.48], [-6.03, 1.63, 23.19], [-4.43, 4.41, 23.19], [-4.62, -0.82, 23.19], [-9.05, -3.59, 23.19], [-7.44, -0.82, 23.19], [-10.65, -0.82, 23.19], [-3.02, 1.74, 23.3], [-6.03, -3.48, 23.3], [-3.01, 3.62, 24.5], [-4.63, 0.81, 24.48], [-1.38, 0.81, 24.5], [-6.04, -1.61, 24.49], [-10.67, 0.8, 24.51], [-7.43, 0.8, 24.49], [-10.52, -2.6, 25.63], [-4.53, 2.61, 25.61], [-3.02, 0.0, 25.6], [-4.55, -2.62, 25.62], [-7.55, -2.61, 25.63], [-9.06, -0.01, 25.63], [-6.03, 1.62, 26.74], [-4.4, 4.42, 26.84], [-4.62, -0.8, 26.73], [-9.04, -3.61, 26.87], [-7.46, -0.82, 26.78], [-10.66, -0.82, 26.88], [-3.03, -1.75, 27.79], [-9.03, -1.73, 28.15], [-3.02, 3.5, 27.96], [-4.67, 0.79, 28.06], [-1.48, 0.85, 27.96], [-6.02, -1.58, 28.05], [-10.55, 0.87, 27.95], [-7.4, 0.8, 28.08], [-3.06, 1.7, 28.61], [-5.98, -3.44, 28.61], [-6.0, -0.03, 29.3], [-8.39, -2.15, 50.6], [-8.0, 0.83, 49.75], [-9.8, -1.21, 49.96], [-8.5, -3.82, 49.92], [-6.92, -1.29, 49.98], [-11.4, -0.4, 49.49], [-8.74, 1.63, 48.19], [-11.59, -0.26, 47.65], [-7.23, -2.74, 47.63], [-8.79, -0.09, 47.5], [-10.25, -2.75, 47.58], [-8.73, -1.87, 47.04], [-11.78, -0.13, 45.82], [-8.76, -1.87, 45.23], [-7.25, 0.74, 45.23], [-5.75, -1.87, 45.23], [-10.27, 0.74, 45.23], [-8.76, 1.61, 44.65], [-8.76, -1.87, 43.4], [-8.76, 1.61, 42.81], [-10.27, -1.0, 42.81], [-8.76, -3.62, 42.81], [-7.26, -1.0, 42.81], [-11.78, -0.13, 42.22], [-8.76, 1.61, 40.98], [-11.78, -0.13, 40.39], [-7.25, -2.75, 40.39], [-8.76, -0.13, 40.39], [-10.27, -2.75, 40.39], [-8.76, -1.87, 39.8], [-11.78, -0.13, 38.55], [-8.76, -1.87, 37.97], [-7.25, 0.74, 37.96], [-5.75, -1.87, 37.97], [-10.27, 0.74, 37.97], [-8.76, 1.61, 37.38], [-8.76, -1.87, 36.13], [-8.76, 1.61, 35.55], [-10.27, -1.0, 35.54], [-8.76, -3.62, 35.55], [-7.26, -1.0, 35.54], [-11.77, -0.13, 34.97], [-9.04, 1.62, 33.73], [-11.82, -0.16, 33.14], [-7.46, -2.6, 33.01], [-8.96, -0.1, 32.94], [-10.16, -2.66, 32.91], [-8.82, -1.73, 32.0], [-2.92, 5.04, 31.3], [-9.01, -1.73, 30.08], [-7.67, 1.24, 31.14], [-5.5, -1.7, 31.44], [-10.53, 0.88, 30.98], [-6.2, -3.2, 30.48], [-5.37, 3.08, 50.6], [-1.97, 0.83, 49.75], [-3.77, -1.21, 49.96], [-5.49, 1.4, 49.92], [-3.91, 3.93, 49.98], [-5.37, -0.4, 49.49], [-2.71, 1.63, 48.19], [-5.56, -0.26, 47.65], [-4.22, 2.48, 47.63], [-2.76, -0.09, 47.5], [-7.24, 2.47, 47.58], [-5.72, 3.35, 47.04], [-5.75, -0.13, 45.82], [-5.75, 3.35, 45.23], [-1.22, 0.74, 45.23], [-2.73, 3.35, 45.23], [-4.24, 0.74, 45.23], [-2.73, 1.61, 44.65], [-5.75, 3.35, 43.4], [-2.73, 1.61, 42.81], [-4.24, -1.0, 42.81], [-5.75, 1.61, 42.81], [-4.24, 4.22, 42.81], [-5.75, -0.13, 42.22], [-2.73, 1.61, 40.98], [-5.75, -0.13, 40.39], [-4.24, 2.48, 40.39], [-2.73, -0.13, 40.39], [-7.26, 2.48, 40.39], [-5.75, 3.35, 39.8], [-5.75, -0.13, 38.55], [-5.75, 3.35, 37.97], [-1.22, 0.74, 37.96], [-2.73, 3.35, 37.97], [-4.24, 0.74, 37.97], [-2.73, 1.61, 37.38], [-5.75, 3.35, 36.13], [-2.73, 1.61, 35.55], [-4.24, -1.0, 35.54], [-5.75, 1.61, 35.55], [-4.24, 4.22, 35.54], [-5.76, -0.14, 34.94], [-2.47, 1.58, 33.74], [-6.11, 0.02, 33.12], [-4.1, 2.37, 33.37], [-2.57, -0.25, 33.36], [-7.36, 2.41, 33.42], [-5.7, 3.16, 32.99], [-6.15, 0.2, 31.21], [-3.08, -1.7, 31.12], [-1.53, 0.58, 30.96], [-2.91, 3.24, 31.06], [-4.18, 0.45, 31.53], [-3.02, 1.53, 30.5]], "relaxed_positions_A": [[-12.02, 0.02, 7.0], [-2.99, -1.72, 7.97], [-9.07, -1.75, 7.88], [-6.02, 1.68, 8.37], [-4.37, 4.44, 8.22], [-4.57, -0.83, 8.37], [-9.04, -3.62, 8.26], [-7.51, -0.85, 8.39], [-10.67, -0.8, 8.26], [-2.99, 1.76, 8.57], [-6.05, -3.49, 8.56], [-3.01, 3.61, 9.62], [-4.63, 0.81, 9.55], [-1.4, 0.81, 9.62], [-6.03, -1.61, 9.55], [-7.64, -4.41, 9.63], [-7.42, 0.81, 9.54], [-10.53, -2.6, 10.73], [-4.54, 2.63, 10.73], [-3.01, -0.02, 10.73], [-4.52, -2.61, 10.74], [-7.56, -2.61, 10.74], [-9.05, -0.01, 10.74], [-6.03, 1.6, 11.88], [-4.41, 4.42, 11.89], [-4.64, -0.81, 11.88], [-9.04, -3.61, 11.89], [-7.42, -0.8, 11.88], [-10.67, -0.8, 11.89], [-6.03, 3.48, 13.07], [-9.05, -1.74, 13.07], [-3.02, 3.59, 13.18], [-4.62, 0.82, 13.18], [-1.41, 0.82, 13.18], [-6.03, -1.63, 13.18], [-10.65, 0.82, 13.18], [-7.44, 0.82, 13.18], [-3.02, 1.74, 13.9], [-6.03, -3.48, 13.9], [0.0, 0.0, 14.46], [-6.03, 0.0, 14.46], [-6.03, 3.48, 15.03], [-9.05, -1.74, 15.03], [-6.03, 1.63, 15.75], [-4.43, 4.41, 15.75], [-4.62, -0.82, 15.75], [-9.05, -3.59, 15.75], [-7.44, -0.82, 15.75], [-10.65, -0.82, 15.75], [-3.02, 1.74, 15.86], [-6.03, -3.48, 15.86], [-3.02, 3.61, 17.05], [-4.63, 0.81, 17.05], [-1.4, 0.81, 17.05], [-6.03, -1.61, 17.05], [-10.66, 0.81, 17.05], [-7.43, 0.81, 17.05], [-1.51, 2.61, 18.19], [-4.52, 2.61, 18.19], [-3.02, 0.0, 18.19], [-4.52, -2.61, 18.19], [-7.54, -2.61, 18.19], [-9.05, 0.0, 18.19], [-6.03, 1.61, 19.33], [-1.4, -0.81, 19.33], [-4.63, -0.81, 19.33], [-9.05, -3.61, 19.33], [-7.43, -0.81, 19.33], [-10.66, -0.81, 19.33], [-6.03, 3.48, 20.52], [-9.05, -1.74, 20.52], [-3.02, 3.59, 20.62], [-4.62, 0.82, 20.62], [-1.41, 0.82, 20.62], [-6.03, -1.63, 20.62], [-10.65, 0.82, 20.62], [-7.44, 0.82, 20.62], [-3.02, 1.74, 21.34], [-6.03, -3.48, 21.34], [0.0, 0.0, 21.91], [-6.03, 0.0, 21.91], [-6.03, 3.48, 22.48], [-9.05, -1.74, 22.48], [-6.03, 1.63, 23.19], [-4.43, 4.41, 23.19], [-4.62, -0.82, 23.19], [-9.05, -3.59, 23.19], [-7.44, -0.82, 23.19], [-10.65, -0.82, 23.19], [-3.02, 1.74, 23.3], [-6.03, -3.48, 23.3], [-3.0, 3.61, 24.5], [-4.63, 0.81, 24.47], [-1.39, 0.81, 24.5], [-6.04, -1.62, 24.48], [-10.67, 0.8, 24.51], [-7.44, 0.8, 24.48], [-10.54, -2.6, 25.62], [-4.52, 2.6, 25.6], [-3.02, 0.01, 25.6], [-4.56, -2.63, 25.62], [-7.54, -2.61, 25.63], [-9.05, 0.0, 25.63], [-6.04, 1.64, 26.73], [-4.4, 4.42, 26.82], [-4.62, -0.81, 26.72], [-9.04, -3.61, 26.86], [-7.47, -0.83, 26.77], [-10.67, -0.81, 26.86], [-3.03, -1.75, 27.77], [-9.04, -1.74, 28.13], [-3.03, 3.52, 27.97], [-4.68, 0.79, 28.04], [-1.48, 0.84, 27.97], [-6.02, -1.58, 28.05], [-10.56, 0.86, 27.97], [-7.4, 0.8, 28.07], [-3.06, 1.71, 28.58], [-5.99, -3.44, 28.6], [-6.0, -0.01, 29.28], [-8.41, -2.18, 50.62], [-8.01, 0.8, 49.77], [-9.82, -1.24, 49.98], [-8.52, -3.86, 49.94], [-6.94, -1.32, 50.0], [-11.42, -0.43, 49.52], [-8.75, 1.59, 48.21], [-11.61, -0.29, 47.68], [-7.25, -2.78, 47.65], [-8.81, -0.12, 47.52], [-10.27, -2.78, 47.6], [-8.75, -1.9, 47.06], [-11.8, -0.17, 45.84], [-8.78, -1.91, 45.25], [-7.27, 0.7, 45.25], [-5.76, -1.91, 45.25], [-10.29, 0.7, 45.25], [-8.78, 1.58, 44.67], [-8.78, -1.91, 43.42], [-8.78, 1.57, 42.83], [-10.29, -1.04, 42.83], [-8.78, -3.65, 42.83], [-7.27, -1.04, 42.83], [-11.8, -0.17, 42.24], [-8.78, 1.57, 41.0], [-11.8, -0.17, 40.41], [-7.27, -2.78, 40.41], [-8.78, -0.17, 40.41], [-10.29, -2.78, 40.41], [-8.78, -1.91, 39.82], [-11.8, -0.17, 38.57], [-8.78, -1.91, 37.99], [-7.27, 0.7, 37.98], [-5.76, -1.91, 37.99], [-10.29, 0.7, 37.99], [-8.78, 1.58, 37.4], [-8.78, -1.91, 36.15], [-8.78, 1.57, 35.57], [-10.29, -1.04, 35.56], [-8.78, -3.65, 35.57], [-7.27, -1.04, 35.56], [-11.79, -0.16, 34.99], [-9.08, 1.59, 33.75], [-11.84, -0.14, 33.15], [-7.46, -2.61, 32.96], [-9.0, -0.13, 32.94], [-10.18, -2.64, 32.89], [-8.83, -1.73, 31.97], [-3.01, 5.11, 31.32], [-8.99, -1.75, 30.04], [-7.65, 1.16, 31.16], [-5.39, -1.75, 31.43], [-10.58, 0.88, 30.93], [-6.18, -3.26, 30.5], [-5.39, 3.04, 50.62], [-1.98, 0.8, 49.77], [-3.79, -1.24, 49.98], [-5.51, 1.37, 49.94], [-3.93, 3.9, 50.0], [-5.39, -0.43, 49.52], [-2.72, 1.59, 48.21], [-5.58, -0.29, 47.68], [-4.23, 2.45, 47.65], [-2.78, -0.12, 47.52], [-7.25, 2.44, 47.6], [-5.74, 3.32, 47.06], [-5.76, -0.17, 45.84], [-5.76, 3.32, 45.25], [-1.24, 0.7, 45.25], [-2.75, 3.32, 45.25], [-4.26, 0.7, 45.25], [-2.75, 1.58, 44.67], [-5.76, 3.32, 43.42], [-2.75, 1.57, 42.83], [-4.26, -1.04, 42.83], [-5.76, 1.58, 42.83], [-4.26, 4.19, 42.83], [-5.76, -0.17, 42.24], [-2.75, 1.57, 41.0], [-5.76, -0.17, 40.41], [-4.26, 2.44, 40.41], [-2.75, -0.17, 40.41], [-7.27, 2.44, 40.41], [-5.76, 3.32, 39.82], [-5.76, -0.17, 38.57], [-5.76, 3.32, 37.99], [-1.24, 0.7, 37.98], [-2.75, 3.32, 37.99], [-4.26, 0.7, 37.99], [-2.75, 1.58, 37.4], [-5.76, 3.32, 36.15], [-2.75, 1.57, 35.57], [-4.26, -1.04, 35.56], [-5.76, 1.58, 35.57], [-4.26, 4.19, 35.56], [-5.78, -0.17, 34.94], [-2.45, 1.56, 33.75], [-6.06, -0.04, 33.11], [-4.1, 2.31, 33.41], [-2.58, -0.28, 33.41], [-7.4, 2.37, 33.45], [-5.71, 3.1, 33.11], [-6.1, 0.15, 31.21], [-2.92, -1.76, 31.2], [-1.62, 0.64, 30.95], [-3.11, 3.32, 31.02], [-4.1, 0.33, 31.55], [-3.13, 1.6, 30.49]], "largest_force_eV_per_A": 0.013}, "notes_on_the_results": {"warnings": ["Alone, the slab of Mg₃Nb₆O₁₁ has states deep in its gap, as a face that isn't fully reconstructed does. Its bare levels, the dipole and the work may therefore be far from a real surface's, and so may the line-up where the crystals hardly bond.", "The joined cell has next to no gap in r²SCAN, so the offsets depend on how the states there are filled."]}, "run_times": ["structure search with the learned potential PET-MAD and D3 (228 atoms): 425 s on 16 vCPUs (AMD EPYC).", "r²SCAN+rVV10 potentials and edges of a bulk crystal in our DFT code, 2 runs (6 to 20 atoms): 6 s each on 16 vCPUs (AMD EPYC).", "HSE06 band edges of a bulk crystal in our DFT code, 2 runs (6 to 20 atoms): 9 to 12 s each on 16 vCPUs (AMD EPYC).", "r²SCAN+rVV10 relaxation of a slab in our DFT code, 4 runs (108 to 228 atoms): 265 to 3,634 s each on 16 vCPUs (Intel Xeon).", "r²SCAN+rVV10 single point of a slab in our DFT code, 3 runs (108 to 228 atoms): 160 to 779 s each on 16 vCPUs (Intel Xeon)."]}